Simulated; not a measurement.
{"formula": "Pd2AuO4", "space_group": "I4_1/a", "property": "plasma frequency and Fermi velocity", "method": {"name": "r²SCAN", "program": "The DFT code and BoltzTraP2 26.3.1", "known_error": "In our tests on 28 metals, its plasma frequencies missed the measured ones by 13% in the median and were mostly too high, most of all in the magnets Fe and FeSn, at 1.7 and 2.6 times the measured."}, "notes": ["BoltzTraP2 interpolated the bands from 476 irreducible k-points. The sums over the Fermi surface are at 300 K, without spin–orbit coupling. The plasma frequency is Drude's, unscreened. All electrons are taken to have one mean free path λ, which isn't calculated. Correlations that make electrons heavier are left out."], "values": {"plasma_frequency_eV": 2.87, "rms_fermi_velocity_1e5_m_per_s": 5.02, "resistivity_times_mean_free_path_1e-16_ohm_m2": 30.9, "lowest_plasma_frequency_eV": 0.46, "highest_plasma_frequency_eV": 3.5, "resistivity_times_mean_free_path_along_best_axis_1e-16_ohm_m2": 20.9, "resistivity_times_mean_free_path_along_worst_axis_1e-16_ohm_m2": 901}, "structure": {"origin_choice": 2, "cell": {"a": 5.517, "c": 11.119}, "sites": [["Pd", "8c", 0, 0, 0], ["Au", "4b", 0, 0.25, 0.625], ["O", "16f", 0.2062, 0.0408, 0.8555]], "relaxed_in": "r²SCAN", "starting_structure": "a guess, made by putting other elements into another crystal's structure, and relaxing or resizing it with learned potentials"}, "ground_state": {"method": "r²SCAN", "program": "dft", "energy_above_hull_meV_per_atom": 0, "magnetic_order": "none"}, "notes_on_the_results": {"notes": ["The plasma frequency is 3.50 eV in the ab plane and 0.46 along c, with a root mean square of 2.87. On their own k-mesh, these sums have 0.15 states per eV and atom at the Fermi level.", "The resistivity times λ is 20.9 × 10⁻¹⁶ Ω m² in the ab plane and 901 along c, with a harmonic mean of 30.9."]}, "run_times": {"this_property": ["r²SCAN single point with band energies, 5 runs (14 atoms, 245 k-points): from 6 s (bands at 67 k-points) to 21 s (bands at 320 k-points) on 16 vCPUs, summing to 70 s.", "BoltzTraP2, band interpolation and Boltzmann transport, 3 runs (14 atoms, 5 bands): from 3 s (67 irreducible k-points) to 6 s (476 irreducible k-points) on 4 vCPUs (AMD EPYC), summing to 14 s.", "Together these used 20 vCPU-minutes."]}}